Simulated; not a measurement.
{"property": "how strain changes a point defect's energies", "host": "β-Ga2O3", "formula": "Ga2O3", "defect": "Sn on a site of Ga", "symbol": "Sn_Ga", "method": "Plane-wave PAW DFT, in a supercell of 170 sites with one k-point away from Γ, Gaussian smearing of 0.01 eV and no symmetry, at 0 K and without vibrations, dispersion or spin–orbit coupling. Each charge starts from its own lowest site, structure and spin, which a search of many sites, rebonded shapes and random moves had found in r²SCAN and HSE06, without strain and with an older build. HSE06 relaxed the atoms to 0.005 eV/Å without strain, and to 0.01 at each strain of the series. DD-r²SCAN and r²SCAN each moved the atoms again, without strain. Each method has its own lattice and elastic constants, and its cutoff's middle is 510 eV in HSE06, 570 eV in DD-r²SCAN and 570 eV in r²SCAN. DD-r²SCAN is a dielectric-dependent global hybrid on r²SCAN, whose 26.5% of exact exchange is the inverse of r²SCAN's optical permittivity. G₀W₀ gives only the slope of the host's gap, on r²SCAN's orbitals and lattice and among 4×2×2 k-points, and warned that its gap or screening isn't converged. Each relaxed cell was searched for lower electronic states. A strained one starts from the unstrained structure and magnetic order, so another form may come lower under strain. Dipoles come from the stress less the perfect supercell's, averaged over the defect's own symmetry. Charged formation energies have Kumagai and Oba's correction, with r²SCAN's static permittivity and its slope in the strain. Their dipoles take the band edge's own slope, in place of the program's estimated offset.", "known_error": "Against measurements, and as a share of their mean size, HSE06 missed the volumes of 12 dopants in Si, Ge, GaAs and diamond by 20% on average, the pressure shifts of 16 levels in Si, Ge, GaAs and InP by 19%, and the traceless dipoles of 6 defects in Si and diamond by 26%, with every clear sign right. Most of those levels' shifts are largely the band's own. No other host was checked, and so no oxide or nitride.", "definitions": "Strain and stress are positive in tension. The conventional cell's a lies along x and its b in the plane of x and y, and tensors are listed as xx, yy, zz, yz, xz and xy. The elastic dipole is minus the formation energy's slope in the strain, with the atoms' chemical potentials fixed. The relaxation volume is that energy's slope in the pressure, where 1 Å³ is 6.24 meV/GPa. It's the crystal's change of volume at a fixed number of sites. An atom's listed neighbours are only its nearest, and may leave out bonds that are over about a tenth longer. A charged defect's values depend on where its electrons go, and have the Fermi level tied to the valence band's top unless they name the conduction band. Where a strain splits either edge, dipoles and slopes take its mean, while the series takes the highest valence state and the lowest conduction one. Under biaxial strain the crystal is a film on the named plane with a free face, and under uniaxial stress a bar along the named direction with free sides, both by linear elasticity. The values hold only for the printed form and its copies under the host's symmetry. Any form on an unlike site or along an unlike bond wasn't strained, though it can lie close in energy and have slopes of the other sign.", "notes": [], "host_crystal": {"space_group": "C2/m", "a_b_c_Å": {"HSE06": [12.279, 3.042, 5.808], "DD-r²SCAN": [12.163, 3.017, 5.77], "r²SCAN": [12.256, 3.04, 5.809]}, "β_in_HSE06_degrees": 103.8, "volume_per_atom_Å3": {"HSE06": 10.53, "DD-r²SCAN": 10.28, "r²SCAN": 10.51}, "bulk_modulus_GPa": {"HSE06": 181, "DD-r²SCAN": 197, "r²SCAN": 181}, "elastic_constants_in_HSE06_GPa": {"C11": 246, "C12": 127, "C13": 135, "C15": -19, "C22": 357, "C23": 81, "C25": 14, "C33": 358, "C35": 8, "C44": 52, "C46": 18, "C55": 76, "C66": 99}, "band_gap_eV": {"HSE06": 4.19, "DD-r²SCAN": 5.74, "r²SCAN": 3.02}, "gap_under_pressure_meV_per_GPa": {"HSE06": 46.3, "DD-r²SCAN": 44.7, "r²SCAN": 45.0, "G₀W₀": 53.8}, "dipole_to_add_per_unit_charge_for_the_conduction_band_in_HSE06_eV": [8.4, 7.8, 9.0, 0.0, -0.6, 0.0]}, "states": [{"charge": 1, "net_spin_μB": 0, "structure_in_HSE06": {"point_group_within_0.1_Å": "m", "in_words": "One Sn has 6 O at 2.02 to 2.10 Å, and lies on a site of Ga, which in the perfect crystal has 6 neighbours at a mean 2.00 Å.", "nearest_atoms_Å": ["Sn 0.00 0.00 0.00", "O -1.98 0.00 -0.37", "O 0.34 1.58 -1.21", "O 0.34 -1.58 -1.21", "O 1.95 0.00 0.66", "O -0.15 -1.53 1.42", "O -0.15 1.53 1.42"]}, "Bader_charges_and_volumes_in_HSE06": "Sn +2.61 e and 9.5 Å³; the perfect host's Ga +2.01 e and 7.7 Å³; the perfect host's O -1.34 e and 12.4 Å³", "elastic_dipole_eV": {"HSE06": [6.0, 8.2, 7.2, 0.0, 0.6, 0.0], "DD-r²SCAN": [6.6, 9.0, 7.8, 0.0, 0.8, 0.0], "r²SCAN": [5.9, 8.4, 7.5, 0.0, 0.5, 0.0]}, "relaxation_volume_Å3": {"HSE06": 6.2, "DD-r²SCAN": 6.2, "r²SCAN": 6.3}, "relaxation_volume_with_the_Fermi_level_at_the_conduction_band_Å3": {"HSE06": 13.6, "DD-r²SCAN": 13.3, "r²SCAN": 13.5}, "slopes_of_the_formation_energy": {"meV_per_%_of_biaxial_strain": {"(0 0 1)": {"HSE06": -100, "DD-r²SCAN": -108, "r²SCAN": -97}}, "meV_per_%_of_strain_under_uniaxial_stress": {"[1 0 0]": {"HSE06": -15, "DD-r²SCAN": -17, "r²SCAN": -12}}}}], "agreement_of_the_methods": "Each of the defect's volumes and slopes has 3 methods. Of the 4 that aren't close to zero, they agree on every sign, and their range is a median 6% of the largest size.", "series_in_HSE06": {"hydrostatic_pressure": {"volume_change_%": [-1.5, 0.0, 1.5], "pressure_GPa": [2.8, 0.0, -2.63], "band_gap_eV": [4.316, 4.19, 4.065], "charge_+1": {"change_in_formation_energy_meV": [107, 0, -104], "the_same_at_the_conduction_band_meV": [233, 0, -230], "mean_distance_from_Sn_to_its_6_nearest_O_Å": [2.044, 2.051, 2.058]}}, "biaxial_strain_on_(0 0 1)": {"strain_%": [-2.0, -1.0, 0.0, 1.0, 2.0], "stress_GPa": [-7.17, -3.62, 0.0, 3.62, 7.17], "volume_change_per_unit_strain": 1.39, "band_gap_eV": [4.386, 4.293, 4.19, 4.038, 3.861], "rise_of_the_valence_top_beyond_its_mean_slope_meV": [-2, -1, 0, 41, 98], "charge_+1": {"change_in_formation_energy_meV": [198, 100, 0, -59, -98], "the_same_at_the_conduction_band_meV": [394, 203, 0, -211, -427], "mean_distance_from_Sn_to_its_6_nearest_O_Å": [2.038, 2.044, 2.051, 2.058, 2.065]}}, "uniaxial_stress_along_[1 0 0]": {"strain_%": [-1.0, 0.0, 1.0], "stress_GPa": [-1.6, 0.0, 1.59], "volume_change_per_unit_strain": 0.39, "band_gap_eV": [4.221, 4.19, 4.157], "charge_+1": {"change_in_formation_energy_meV": [14, 0, -13], "the_same_at_the_conduction_band_meV": [45, 0, -46], "mean_distance_from_Sn_to_its_6_nearest_O_Å": [2.05, 2.051, 2.053]}}}, "run_times": ["HSE06 relaxation and search for lower states of the perfect supercell, in the DFT code (170 atoms): 29 s on one H200.", "HSE06 relaxation and search for lower states, in the DFT code (170 atoms): 34 s on one H200.", "HSE06 relaxations and searches for lower states under strain of the perfect supercell, in the DFT code, 2 runs (170 atoms): 53 to 57 s each on one H200.", "HSE06 relaxations and searches for lower states under strain of the perfect supercell, in the DFT code (170 atoms): 91 s on one H100.", "HSE06 relaxations and searches for lower states under strain, in the DFT code (170 atoms): 186 s on one H100.", "DD-r²SCAN relaxation and search for lower states of the perfect supercell, in the DFT code (170 atoms): 42 s on one H200.", "DD-r²SCAN relaxation and search for lower states, in the DFT code (170 atoms): 42 s on one H200.", "r²SCAN relaxation and search for lower states of the perfect supercell, in the DFT code (170 atoms): 139 s on 8 vCPUs (AMD EPYC).", "r²SCAN relaxation and search for lower states, in the DFT code (170 atoms): 185 s on 8 vCPUs (AMD EPYC)."]}